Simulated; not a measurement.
{"formula": "BaCu2F7", "space_group": "C2/c", "property": "magnetic ground state among collinear orders", "method": {"name": "r²SCAN", "program": "dft", "known_error": "On oxides and halides that come out as metals without a U in our tests, it told rightly whether a magnet has a net moment or is an antiferromagnet in 25 of 44, and gave moments to 32 of 38 that have no magnetic order. Its competing phases and elements may have used one too. Put on one zero, their energies agreed within 0.13 meV per atom in nine of ten, but about one magnetic run in fifty ended in another state."}, "notes": ["The moments are spins alone, and a site's is that within a sphere whose radius is about 0.4 of its atom's shortest bond.", "A label such as F2 counts that element's sites, in the structure's order.", "Without a U, r²SCAN can turn an insulating oxide or halide with moments into a metal.", "r²SCAN can give a metal moments that are too large, or that the real one lacks, and can choose the wrong order."], "caution": "Some of these results are doubtful; see the notes after them.", "structure": {"cell": {"a": 10.549, "b": 9.834, "c": 5.563, "beta": 118.2}, "sites": [["Ba", "4e", 0, 0.186, 0.25], ["Cu", "8f", 0.1881, 0.3912, 0.879], ["F", "4e", 0, 0.6868, 0.25], ["F", "8f", 0.1289, 0.044, 0.0097], ["F", "8f", 0.1294, 0.45, 0.506], ["F", "8f", 0.2485, 0.2174, 0.7735]], "relaxed_in": "r²SCAN", "starting_structure": "a guess, made by putting other elements into another crystal's structure, and relaxing or resizing it with learned potentials"}, "values": {"magnetic_order": "antiferromagnetic", "kind_of_order_is_decided_in_this_method": true, "net_moment_μB_per_formula_unit": 0.0, "site_moments_μB": {"Cu": [1.01, -1.01], "F2": [0.12, -0.12], "F3": [0.15, -0.15], "F4": [0.12, -0.12]}, "list_of_orders": [{"order": "the ground state's order (spins opposed in none of the Cu–Cu pairs at 3.10 Å and 1/3 at 3.51 Å)", "energy_meV_per_magnetic_atom": -10.1}, {"order": "parallel spins", "energy_meV_per_magnetic_atom": 0}, {"order": "spins opposed in all of the Cu–Cu pairs at 3.10 Å and 1/3 at 3.51 Å", "energy_meV_per_magnetic_atom": 7.8}, {"order": "spins opposed in all of the Cu–Cu pairs at 3.10 Å and none at 3.51 Å", "energy_meV_per_magnetic_atom": 18.1}]}, "ground_state": {"method": "r²SCAN", "program": "dft", "energy_above_hull_meV_per_atom": 0}, "notes_on_the_results": {"notes": ["By their coarse meshes of k-points, the list's energies can be several meV off.", "Spins are parallel out to 3.51 Å, and opposed in all of the Cu–Cu pairs at 3.52 Å and in all at 4.72 Å. The spins form (100) layers 1.1 to 3.5 Å apart, two up and two down.", "This is the lowest state found from 16 collinear starts. The list's distances and energies, per Cu, are from rougher runs with fewer k-points, on the structure relaxed from parallel spins. With the two compared states relaxed and with the full k-points, this state lies 11.4 meV per Cu below parallel spins. The list leaves out further states, from +19.6 up."]}}